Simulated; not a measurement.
{"reaction": "SiH2(N(CH3)2)(NH2) + NH3 → SiH(N(CH3)2)(NH2)2 + H2", "what": "Protolysis in the gas: the NH2 of NH3 takes the place of H on Si, and that leaves with its H.", "about": "One reaction of two uncharged molecules in the gas. The first is a precursor for atomic layer or chemical vapour deposition, a fragment of one or the product of its earlier exchanges, and the other a co-reactant, etchant, by-product or radical that it may meet. Such reactions run where doses overlap, and are only analogues of those on a surface. The reaction was listed by rule, so the same pair may react faster in another way, and its molecules may never have been made. Each is taken as a monomer, though some, such as BH3 and many of Al's, dimerise. Formulas show which atoms are joined, and no multiple bonds.", "method": {"program": "PySCF 2.15.1, in Gaussian basis sets with density fitting. Elements beyond Kr have scalar-relativistic core potentials, and lighter ones no relativity.", "search": "The learned potential OrbMol-v2 searched each molecule's shapes, conformers and spins. It sought the path from random guesses with the bonds half made, and by drawing the free molecules together, and followed each saddle down on both sides. Isomers of one complex are taken to interconvert freely.", "structures": "The lowest few forms of each molecule and the lowest path's saddles were relaxed in ωB97X-D3(BJ), in def2-TZVP with def2-SVP on C and H. So were that path's intermediates, and the reactants' complex and the deepest one where the potential binds them by over 34 kJ/mol, in one whole spin. That functional also gave the harmonic vibrations (by finite differences), the dipoles, the Mayer bond orders and the Hirshfeld charges, whose free atoms are spherical, spin-restricted Hartree–Fock ones.", "energies": "Single points on those structures in def2-TZVPD, with no counterpoise correction. ωB97M-V is the main method, and each molecule has the spin that is lowest in it. Open shells are unrestricted, and so is a singlet saddle, pair's complex or molecule with a partly filled d shell, where ωB97X-D3(BJ) finds that lower. Those states were tested for stability only in that functional, from which the others start. The d⁰ molecules of Cr, Ru and Os were tested too, unless a doubt says otherwise, but are taken as open shells only where all four functionals prefer that by 8 kJ/mol or more, since exact exchange favours it. Other singlet molecules are restricted and untested. r²SCAN has no exact exchange, and usually puts barriers too low. Spin–orbit coupling is left out, but for the levels of free O, OH and halogen atoms, which are from separate first-order PBE0 runs in our DFT code.", "CCSD(T)": "On restricted Hartree–Fock orbitals with a frozen core, in def2-TZVPP, plus MP2's change on going to def2-QZVPP. It isn't extrapolated to a complete basis. Transition metals' outer s and p shells, and the d shells of Ga to Br and In to I, are correlated in these valence bases with no counterpoise correction, which overbinds their saddles and complexes (by up to 26 kJ/mol, or 39%, in a few tests in MP2).", "thermal_terms": "Ideal gases at 1 bar, of rigid rotors with unscaled harmonic vibrations, each in one conformer. The entropy of modes under about 100 cm⁻¹ is damped by Grimme's formula. All the methods share these terms.", "rates": "Transition-state theory from the free reactants over each saddle, with Eckart's tunnelling. That is in series with their meeting, as hard spheres 5 Å across, and with the products' parting, by detailed balance with such a meeting (or for a single product, with its falling apart at kT/h). They're forward rates, in the limit of high pressure, with any complex in a steady state. An error of 10 kJ/mol changes one eightfold at 300 °C. The shared entropies' error can be tenfold too, and isn't in the spread."}, "known_errors": ["Against measurements on small molecules, ωB97M-V missed three of our five marks. Its reaction enthalpies are off by 7 kJ/mol on average (8%) in 27 cases with no transition metal, which passed, and by 20 (24%) in 14 with one, which missed. Its 16 rates of abstraction are off threefold on average, which passed. Its 12 other rates are off twentyfold, and their changes between like cases by 106%, which missed. The worst are its only two of transition metals: Ti(NMe2)4 with NH3 is ten million times too slow, for no known reason, and Fe(CO)4 with H2, which changes spin, 20,000 times too fast. Its 20 activation energies are off by 7 kJ/mol (42%), which missed. In that order CCSD(T), which lacks that Ti case, is off by 6%, 16%, elevenfold, eightfold and 21%. Four more cases have no calculated rate. Nearly all the rates are of silanes and germanes, and none is of Mo, W, Ru, Rh or Ir, nor of an exchange between centres, a silylation, an addition to an oxo or a transfer of O.", "In 47 random cases with a rate, most of them small, a separate search from other random starts gave one over ten times higher in 1 (2%), by 300,000 times, and over ten times lower in 2.", "DFT refines only the potential's lowest saddle for a stage, unless that fails. "], "molecules": {"SiH2(N(CH3)2)(NH2)": {"spin": "singlet", "reacting_bonds": ["Si–H 1.49 Å, order 0.95"], "charges_e": ["Si +0.38"], "dipole_D": 0.89, "symmetry_number": 1}, "NH3": {"spin": "singlet", "reacting_bonds": ["H–N 1.01 Å, order 1.00"], "dipole_D": 1.7, "symmetry_number": 3}, "SiH(N(CH3)2)(NH2)2": {"spin": "singlet", "reacting_bonds": ["Si–N 1.72 Å, order 1.21"], "charges_e": ["Si +0.42"], "dipole_D": 0.78, "symmetry_number": 1}, "H2": {"spin": "singlet", "reacting_bonds": ["H–H 0.76 Å, order 1.00"], "dipole_D": 0.0, "symmetry_number": 2}}, "reaction_enthalpy_at_298_K_kJ_mol": {"ωB97M-V": -61.9, "PW6B95-D3(BJ)": -59.4, "PBE0-D3(BJ)": -56.6, "r²SCAN-D4": -64.3, "CCSD(T)": -61.1, "range": "7.7 kJ/mol, 13% of their mean size", "signs": "agree"}, "of_which_zero_point_kJ_mol": -14.8, "reaction_entropy_at_298_K_J_mol_K": -36.1, "ωB97M-V_reaction_free_energy_at_1_bar_kJ_mol": {"100 °C": -48.5, "200 °C": -45.3, "300 °C": -42.5, "400 °C": -40.1}, "paths": [{"whole_spin": "singlet", "tries": 208, "path": "The lowest found. A lower one may exist.", "stages": [{"saddle_between": "the reactants' complex and the products' complex, by descents on the potential, whose saddle is like this one", "imaginary_mode_cm-1": "1391i", "enthalpy_over_the_free_reactants_at_298_K_kJ_mol": {"ωB97M-V": 130.0, "PW6B95-D3(BJ)": 128.2, "PBE0-D3(BJ)": 116.6, "r²SCAN-D4": 115.3, "CCSD(T)": 137.9, "range": "22.6 kJ/mol, 18% of their mean size", "signs": "agree"}, "of_which_zero_point_kJ_mol": 0.8, "entropy_at_298_K_J_mol_K": -167.4, "parting": ["Si–H 1.89 Å, order 0.42", "H–N 1.24 Å, order 0.44"], "forming": ["Si–N 1.87 Å, order 0.73", "H–H 1.10 Å, order 0.45"], "other_bonds_between_the_two": ["Si–H 1.91 Å, order 0.17"], "charge_on_the_first_reactants_atoms_e": -0.13, "structure_Å": "C 0.00 0.00 0.00; H 0.29 0.44 -0.97; H 0.14 -1.10 -0.08; H 0.69 0.38 0.76; N -1.37 0.33 0.34; C -2.30 -0.16 -0.66; H -2.07 0.27 -1.66; H -2.23 -1.26 -0.76; H -3.33 0.11 -0.40; Si -1.72 1.36 1.68; H -3.55 1.00 1.35; H -0.32 1.59 2.16; N -2.28 2.98 1.77; H -1.61 3.73 1.85; H -3.18 3.27 1.42; N -2.40 0.40 3.15; H -2.03 -0.54 3.28; H -3.33 0.55 2.34; H -2.43 0.90 4.02"}]}], "rates": {"°C": [100, 200, 300, 400], "log10_rate_constant_cm3_per_molecule_and_s": {"ωB97M-V": [-32.7, -29.0, -26.4, -24.6], "PW6B95-D3(BJ)": [-32.4, -28.8, -26.3, -24.5], "PBE0-D3(BJ)": [-30.8, -27.5, -25.2, -23.6], "r²SCAN-D4": [-30.6, -27.3, -25.1, -23.5], "CCSD(T)": [-33.8, -29.8, -27.2, -25.2], "range": [3.2, 2.5, 2.1, 1.7]}, "ωB97M-V_log10_chance_per_collision": [-23.4, -19.8, -17.3, -15.5], "ωB97M-V_limited_at_300_°C_by": "a saddle", "ωB97M-V_tunnelling_factor_at_the_highest_saddle": [4.9, 2.4, 1.8, 1.5]}, "run_times": ["search over shapes, conformers and spins, with the learned potential OrbMol-v2, 4 runs (2 to 17 atoms): 12 to 61 s each on 4 vCPUs (AMD EPYC, Intel Xeon).", "ωB97X-D3(BJ) relaxations and vibrations, and single points in four functionals, in PySCF, 2 runs (15 to 17 atoms): 460 to 468 s each on 8 vCPUs (AMD EPYC, Intel Xeon).", "ωB97X-D3(BJ) relaxations and vibrations, and single points in four functionals, in PySCF, 2 runs (2 to 4 atoms): 8 to 16 s each on 4 vCPUs (AMD EPYC).", "search for a reaction's path, with the learned potential OrbMol-v2, 2 runs (19 atoms): 518 to 539 s each on 16 vCPUs (AMD EPYC).", "ωB97X-D3(BJ) saddle search and vibrations, and single points in four functionals, in PySCF (19 atoms): 458 s on 8 vCPUs (AMD EPYC).", "CCSD(T) in a triple-zeta basis, and MP2 in that and a quadruple-zeta one, in PySCF, 3 runs (15 to 19 atoms): 1,004 to 2,103 s each on 16 vCPUs (AMD EPYC).", "CCSD(T) in a triple-zeta basis, and MP2 in that and a quadruple-zeta one, in PySCF, 2 runs (2 to 4 atoms): 4 to 8 s each on 4 vCPUs (AMD EPYC)."]}